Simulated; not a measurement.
{"material": "R3m GeTe(11-20) on R-3c LaAlO₃(11-20)", "family": "junctions of semiconductors and insulators", "design": {"substrate": "LaAlO3", "film": "GeTe", "fit": 1}, "method": "One abrupt interface between two stoichiometric slabs in vacuum, at 0 K, with the film strained to the substrate. Indices are on the axes of each space group's standard setting. Each crystal was relaxed beforehand in r²SCAN+rVV10 in VASP. The learned potential PET-MAD ranked its faces and endings, and with D3 chose the arrangement, and but for magnetic metals and some other magnets set the film's thinning and inner displacements and each slab's far face, which DFT holds as they are. r²SCAN+rVV10 in our DFT code (PAW, 480 eV, dipole correction) relaxed up to 6 Å on each side of the interface, and the same atoms of each slab alone, for up to three pairs of endings. The values are those of the pair with the highest work of separation less the cost of its two cuts, which is the potential's less what the bare slabs gain in DFT. Band edges are those of the unstrained bulk crystals in HSE06, plus any spin–orbit shift, lined up by the atoms' potentials in each slab's middle, and followed to the interface along any field there. The spin–orbit shifts of GeTe are HSE06's own, on that build. They're how far the whole zone's edges move, against the mean potential, when the coupling is turned on. The spin–orbit shifts of LaAlO₃ are from r²SCAN in VASP. For LaAlO₃, VASP's first run ended with a residual of over 0.02 in its density, so the shifts are a second's, which left the kinetic energy's density unmixed.", "check_against_measurements": {"summary": "The valence offsets were compared with published measurements on 103 pairs, whatever face was measured, and the conduction offsets on 40, many of them derived from measured gaps. They were 0.91 and 0.93 eV off (root mean square). Half of the valence offsets were within 0.38 eV, but 19 missed by over 1 eV, and the worst by 3.9 eV. Sorted afterwards, those with a face that is said to be made neutral by a partly filled plane, or with a warning of a field, did no better than predicting no change, and those with a gap of over 6 eV were about 1.2 eV off. The work and the dipole are unchecked. About a fifth of the library was added after this comparison: most of its magnets, ordered alloys and semimetals, every crystal of over 24 atoms, and those with Pr, Nd or a noble gas.", "properties": {"valence offset": {"bar": "missed, with a mean error in a change of 0.92 eV, against a bar of 0.35 and 1.76 for predicting no change", "least_change_taken_as_resolved": "0.95 eV"}, "conduction offset": {"bar": "missed, with a mean error in a change of 0.70 eV, against a bar of 0.35 and 1.42 for predicting no change", "least_change_taken_as_resolved": "0.95 eV"}}}, "known_limit": "Our DFT code often warns that a k-mesh, which is shifted off Γ, lacks the crystal's symmetry. For 107 bulk crystals with that warning, the HSE06 gaps were within 0.1 eV of VASP's. Its effect on the slabs is untested.", "warnings": ["Nothing tests how far the two crystals would react in time, or whether this interface could be grown. Other faces, endings or oxygen contents can give very different values."], "caution": "Some of these results are doubtful; see the notes after them.", "substrate": {"formula": "LaAlO3", "space_group": "R-3c", "lattice_lengths_A": [5.35, 5.35, 13.066], "face": "(11-20)", "cells_in_the_ending": 1, "outer_planes_before_relaxing": "O₂, La₂Al₂O at 1.2 Å, O at 1.4 Å, O₄ at 2.6 Å (the cut goes through a plane of O₄, and leaves it partly filled, with O₂)", "on_the_relaxed_bare_face": "each element's outermost atom lies at a depth of 0.0 Å for O, 0.9 Å for La and 1.1 Å for Al", "hse06_gap_eV": 5.29, "r2scan_rvv10_gap_without_spin_orbit_coupling_eV": 4.34, "spin_orbit_coupling_included": true, "bare_ionisation_energy_eV": 7.59, "bare_electron_affinity_eV": 2.3}, "film": {"formula": "GeTe", "space_group": "R3m", "lattice_lengths_A": [4.177, 4.177, 10.751], "face": "(11-20)", "cells_in_the_ending": 1, "outer_planes_before_relaxing": "GeTe, GeTe at 2.1 Å", "on_the_relaxed_bare_face": "each element's outermost atom lies at a depth of 0.0 Å for Te and 0.2 Å for Ge", "note": "The lattice lengths are the unstrained crystal's, and the bare levels the strained film's.", "hse06_gap_eV": 0.6, "r2scan_rvv10_gap_without_spin_orbit_coupling_eV": 0.55, "spin_orbit_coupling_included": true, "bare_ionisation_energy_eV": 4.68, "bare_electron_affinity_eV": 4.08}, "fit": "3 cells of GeTe(11-20) on 2 of LaAlO₃(11-20), with [1-102] along [2-201], in 80.7 Å² and 206 atoms; the film is strained by +4.3% and −0.5% in the plane and −0.8% along its normal", "values": {"valence_offset_eV": 3.6, "conduction_offset_eV": -1.09, "work_of_separation_J_per_m2": 0.62, "shortest_distance_across_A": 1.97, "interface_dipole_eV": 0.69, "alignment": "straddling (type I), with the lower conduction edge in GeTe and the higher valence edge in GeTe"}, "standard_errors": {}, "definitions": {"valence_offset_eV": "The film's valence edge less the substrate's.", "conduction_offset_eV": "The film's conduction edge less the substrate's.", "work_of_separation_J_per_m2": "The energy to part the interface into two relaxed slabs, with the film still strained.", "shortest_distance_across_A": "The shortest distance between an atom of the substrate and one of the film.", "interface_dipole_eV": "How far joining raises the film's levels against the substrate's, from where a common vacuum level puts them."}, "search": ["the learned potential PET-MAD, with D3's dispersion, relaxed 32 placings of 3 pairs of endings, and has a work of separation of 0.71 J/m² for this one", "LaAlO₃ ends, before relaxing and in one cell of its face, in O₂, La₂Al₂O at 1.2 Å, O at 1.4 Å, O₄ at 2.6 Å (the cut goes through a plane of O₄, and leaves it partly filled, with O₂)", "GeTe ends, before relaxing and in one cell of its face, in GeTe, GeTe at 2.1 Å"], "other_endings": ["in the same DFT with LaAlO₃ ending in O₂, La₂Al₂O at 1.4 Å, O at 1.6 Å, O₄ at 2.8 Å (the cut goes through a plane of O₄, and leaves it partly filled, with O₂), which ranks 0.10 J/m² behind: valence offset +3.57 eV, conduction offset −1.11 eV, dipole +0.56 eV and work of separation 0.63 J/m², with a bare ionisation energy of 7.69 eV for LaAlO₃ and Ge–O nearest across (its joined cell's furthest atom, of Ge, moved 1.04 Å)", "in the same DFT with LaAlO₃ ending in O₂, La₂Al₂O at 1.4 Å, O at 1.6 Å, O₄ at 2.8 Å (the cut goes through a plane of O₄, and leaves it partly filled, with O₂), which ranks 0.19 J/m² behind: valence offset +3.65 eV, conduction offset −1.03 eV, dipole +0.85 eV and work of separation 0.59 J/m², with a bare ionisation energy of 7.48 eV for LaAlO₃ and Ge–O nearest across (its joined cell's furthest atom, of Ge, moved 0.60 Å)"], "bonding": "shortest distance across 1.97 Å (Ge–O, the film's atom first); contacts within 1.17 times their covalent radii and 0.7 Å of both atoms' shortest: Ge–O 2.5 per nm² at 1.97–2.00 Å, Te–La 5.0 per nm² at 3.29–3.71 Å, Ge–La 1.2 per nm² at 3.64 Å", "structure": {"cell_A": [[-0.02, 7.558, 0.0], [-10.679, 0.0, 0.0], [0.0, 0.0, 56.0]], "symbols": "O O O La La Al Al O O O O O O La La Al Al O O O O O O La La Al Al O O O O O O La La Al Al O O O O O O La La Al Al O O O O O O La La Al Al O O O O O O La La Al Al O O O O O O La La Al Al O O O O O O La La Al Al O O O O O O La La Al Al O O O O O O La La Al Al O O O O O O La La Al Al O O O O O O La La Al Al O O O O O O La La Al Al O O O Ge Te Ge Te Ge Te Ge Te Ge Te Ge Te Ge Te Ge Te Ge Te Ge Te Ge Te Ge Te Ge Te Ge Te Ge Te Ge Te Ge Te Ge Te Ge Te Ge Te Ge Te Ge Te Ge Te Ge Te Ge Te Ge Te Ge Te Ge Te Ge Te Ge Te Ge Te Ge Te Ge Te", "substrate_atoms": 140, "positions_from_the_learned_potential_A": [[-3.68, 3.76, 7.57], [-1.68, 0.02, 7.57], [-10.69, 5.67, 8.48], [-2.69, 5.67, 8.5], [-2.68, 1.89, 8.54], [-0.23, 7.54, 8.67], [-10.48, 3.8, 8.66], [-10.68, 1.89, 8.6], [-1.45, 3.82, 9.67], [-3.92, 7.51, 9.68], [-1.21, 7.5, 10.17], [-4.16, 3.83, 10.17], [-2.67, 1.89, 11.16], [-10.68, 1.89, 11.26], [-10.69, 5.67, 11.28], [-2.68, 3.77, 11.26], [-2.67, 0.01, 11.26], [-2.69, 5.67, 11.35], [-4.12, 0.08, 12.48], [-1.23, 3.7, 12.48], [-3.88, 3.69, 12.74], [-1.47, 0.09, 12.74], [-0.02, 5.67, 13.79], [-2.68, 5.67, 13.94], [-2.67, 1.89, 13.94], [-0.02, 7.56, 13.94], [-0.01, 3.78, 13.94], [-0.01, 1.89, 14.09], [-1.42, 3.89, 15.2], [-3.95, 7.45, 15.2], [-1.28, 7.45, 15.35], [-4.09, 3.89, 15.35], [-2.67, 1.89, 16.46], [-0.01, 1.89, 16.61], [-0.02, 5.67, 16.61], [-2.68, 3.78, 16.61], [-2.69, 7.56, 16.61], [-2.68, 5.67, 16.76], [-4.08, 0.11, 17.88], [-1.27, 3.67, 17.88], [-3.94, 3.67, 18.03], [-1.41, 0.11, 18.03], [-0.02, 5.67, 19.14], [-2.68, 5.67, 19.29], [-2.67, 1.89, 19.29], [-0.02, 7.56, 19.29], [-0.01, 3.78, 19.29], [-0.01, 1.89, 19.44], [-1.48, 3.85, 20.48], [-3.92, 7.48, 20.53], [-1.25, 7.49, 20.76], [-4.13, 3.85, 20.76], [-2.7, 1.89, 21.9], [-0.03, 1.9, 21.91], [-10.69, 5.66, 21.93], [-2.68, 3.79, 21.95], [-2.7, 7.55, 22.0], [-2.69, 5.67, 22.07], [-4.13, 0.01, 23.16], [-1.19, 3.76, 23.02], [-3.88, 3.75, 23.57], [-1.5, 0.05, 23.59], [-0.03, 5.69, 24.54], [-2.66, 5.61, 24.68], [-2.64, 1.94, 24.81], [-5.21, 7.55, 24.61], [-0.15, 3.79, 24.5], [-5.29, 1.87, 24.7], [-1.57, 3.82, 25.6], [-3.82, 7.55, 25.89], [-9.02, 3.76, 7.57], [-7.02, 0.02, 7.57], [-5.35, 5.67, 8.48], [-8.03, 5.67, 8.5], [-8.02, 1.89, 8.54], [-5.57, 7.54, 8.67], [-5.14, 3.8, 8.66], [-5.34, 1.89, 8.6], [-6.79, 3.82, 9.67], [-9.26, 7.51, 9.68], [-6.55, 7.5, 10.17], [-9.5, 3.83, 10.17], [-8.01, 1.89, 11.16], [-5.34, 1.89, 11.26], [-5.35, 5.67, 11.28], [-8.02, 3.77, 11.26], [-8.01, 0.01, 11.26], [-8.03, 5.67, 11.35], [-9.46, 0.08, 12.48], [-6.57, 3.7, 12.48], [-9.22, 3.69, 12.74], [-6.81, 0.09, 12.74], [-5.35, 5.67, 13.79], [-8.02, 5.67, 13.94], [-8.01, 1.89, 13.94], [-5.36, 7.56, 13.94], [-5.35, 3.78, 13.94], [-5.34, 1.89, 14.09], [-6.76, 3.89, 15.2], [-9.29, 7.45, 15.2], [-6.62, 7.45, 15.35], [-9.43, 3.89, 15.35], [-8.01, 1.89, 16.46], [-5.34, 1.89, 16.61], [-5.35, 5.67, 16.61], [-8.02, 3.78, 16.61], [-8.03, 7.56, 16.61], [-8.02, 5.67, 16.76], [-9.42, 0.11, 17.88], [-6.61, 3.67, 17.88], [-9.28, 3.67, 18.03], [-6.75, 0.11, 18.03], [-5.35, 5.67, 19.14], [-8.02, 5.67, 19.29], [-8.01, 1.89, 19.29], [-5.36, 7.56, 19.29], [-5.35, 3.78, 19.29], [-5.34, 1.89, 19.44], [-6.79, 3.85, 20.52], [-9.22, 7.48, 20.47], [-6.58, 7.49, 20.77], [-9.46, 3.85, 20.75], [-8.01, 1.89, 21.92], [-5.33, 1.88, 21.95], [-5.36, 5.67, 21.98], [-8.0, 3.8, 21.98], [-8.04, 7.54, 21.94], [-8.0, 5.67, 22.06], [-9.53, 0.03, 22.99], [-6.55, 3.73, 23.14], [-9.21, 3.8, 23.54], [-6.81, 0.03, 23.58], [-5.4, 5.67, 24.64], [-8.05, 5.69, 24.72], [-8.1, 1.84, 24.62], [-10.55, 0.02, 24.49], [-5.47, 3.76, 24.6], [-10.65, 1.92, 24.54], [-6.89, 3.63, 25.83], [-9.1, 0.01, 25.55], [-9.49, 4.16, 48.21], [-0.81, 1.34, 48.43], [-9.65, 0.31, 46.58], [-7.88, 2.61, 46.42], [-9.66, 4.29, 44.12], [-0.81, 1.38, 44.2], [-9.76, 0.48, 42.15], [-7.93, 2.66, 42.16], [-9.77, 4.26, 40.08], [-0.81, 1.4, 40.09], [-9.76, 0.48, 38.01], [-7.93, 2.66, 38.02], [-9.77, 4.26, 35.94], [-0.81, 1.4, 35.95], [-9.76, 0.48, 33.87], [-7.93, 2.66, 33.88], [-9.77, 4.26, 31.76], [-0.85, 1.41, 31.83], [-9.74, 0.39, 29.56], [-7.97, 2.77, 29.51], [-9.5, 4.33, 27.81], [-0.87, 1.33, 27.66], [-2.38, 6.68, 48.21], [-4.38, 3.86, 48.43], [-2.54, 2.83, 46.58], [-0.77, 5.13, 46.42], [-2.55, 6.81, 44.12], [-4.38, 3.9, 44.2], [-2.65, 3.0, 42.15], [-0.82, 5.18, 42.16], [-2.66, 6.78, 40.08], [-4.38, 3.92, 40.09], [-2.65, 3.0, 38.01], [-0.82, 5.18, 38.02], [-2.66, 6.78, 35.94], [-4.38, 3.92, 35.95], [-2.65, 3.0, 33.87], [-0.82, 5.18, 33.88], [-2.67, 6.83, 31.74], [-4.33, 3.91, 31.88], [-2.47, 2.82, 29.5], [-0.71, 5.15, 29.6], [-2.95, 6.95, 27.54], [-4.19, 3.94, 27.53], [-5.93, 1.64, 48.21], [-7.94, 6.38, 48.43], [-6.11, 5.35, 46.58], [-4.31, 0.09, 46.42], [-6.09, 1.77, 44.12], [-7.95, 6.42, 44.2], [-6.22, 5.52, 42.15], [-4.37, 0.14, 42.16], [-6.21, 1.74, 40.08], [-7.94, 6.44, 40.09], [-6.22, 5.52, 38.01], [-4.37, 0.14, 38.02], [-6.21, 1.74, 35.94], [-7.94, 6.44, 35.95], [-6.22, 5.52, 33.87], [-4.37, 0.14, 33.88], [-6.09, 1.79, 31.92], [-7.93, 6.43, 31.81], [-6.16, 5.47, 29.78], [-4.42, 0.23, 29.66], [-6.29, 2.35, 27.2], [-7.78, 6.5, 27.9]], "relaxed_positions_A": [[-3.68, 3.76, 7.57], [-1.68, 0.02, 7.57], [-10.69, 5.67, 8.48], [-2.69, 5.67, 8.5], [-2.68, 1.89, 8.54], [-0.23, 7.54, 8.67], [-10.48, 3.8, 8.66], [-10.68, 1.89, 8.6], [-1.45, 3.82, 9.67], [-3.92, 7.51, 9.68], [-1.21, 7.5, 10.17], [-4.16, 3.83, 10.17], [-2.67, 1.89, 11.16], [-10.68, 1.89, 11.26], [-10.69, 5.67, 11.28], [-2.68, 3.77, 11.26], [-2.67, 0.01, 11.26], [-2.69, 5.67, 11.35], [-4.12, 0.08, 12.48], [-1.23, 3.7, 12.48], [-3.88, 3.69, 12.74], [-1.47, 0.09, 12.74], [-0.02, 5.67, 13.79], [-2.68, 5.67, 13.94], [-2.67, 1.89, 13.94], [-0.02, 7.56, 13.94], [-0.01, 3.78, 13.94], [-0.01, 1.89, 14.09], [-1.42, 3.89, 15.2], [-3.95, 7.45, 15.2], [-1.28, 7.45, 15.35], [-4.09, 3.89, 15.35], [-2.67, 1.89, 16.46], [-0.01, 1.89, 16.61], [-0.02, 5.67, 16.61], [-2.68, 3.78, 16.61], [-2.69, 7.56, 16.61], [-2.68, 5.67, 16.76], [-4.08, 0.11, 17.88], [-1.27, 3.67, 17.88], [-3.94, 3.67, 18.03], [-1.41, 0.11, 18.03], [-0.02, 5.67, 19.14], [-2.68, 5.67, 19.29], [-2.67, 1.89, 19.29], [-0.02, 7.56, 19.29], [-0.01, 3.78, 19.29], [-0.01, 1.89, 19.44], [-1.49, 3.85, 20.47], [-3.91, 7.47, 20.52], [-1.24, 7.49, 20.77], [-4.14, 3.86, 20.77], [-2.7, 1.89, 21.9], [-0.03, 1.9, 21.94], [-10.69, 5.67, 21.95], [-2.67, 3.79, 21.96], [-2.7, 7.55, 22.0], [-2.68, 5.67, 22.07], [-4.13, 0.01, 23.15], [-1.18, 3.76, 23.03], [-3.88, 3.76, 23.56], [-1.49, 0.06, 23.59], [-0.02, 5.69, 24.56], [-2.65, 5.61, 24.69], [-2.65, 1.94, 24.83], [-5.2, 7.55, 24.6], [-0.15, 3.79, 24.52], [-5.29, 1.86, 24.66], [-1.58, 3.82, 25.61], [-3.83, 7.55, 25.88], [-9.02, 3.76, 7.57], [-7.02, 0.02, 7.57], [-5.35, 5.67, 8.48], [-8.03, 5.67, 8.5], [-8.02, 1.89, 8.54], [-5.57, 7.54, 8.67], [-5.14, 3.8, 8.66], [-5.34, 1.89, 8.6], [-6.79, 3.82, 9.67], [-9.26, 7.51, 9.68], [-6.55, 7.5, 10.17], [-9.5, 3.83, 10.17], [-8.01, 1.89, 11.16], [-5.34, 1.89, 11.26], [-5.35, 5.67, 11.28], [-8.02, 3.77, 11.26], [-8.01, 0.01, 11.26], [-8.03, 5.67, 11.35], [-9.46, 0.08, 12.48], [-6.57, 3.7, 12.48], [-9.22, 3.69, 12.74], [-6.81, 0.09, 12.74], [-5.35, 5.67, 13.79], [-8.02, 5.67, 13.94], [-8.01, 1.89, 13.94], [-5.36, 7.56, 13.94], [-5.35, 3.78, 13.94], [-5.34, 1.89, 14.09], [-6.76, 3.89, 15.2], [-9.29, 7.45, 15.2], [-6.62, 7.45, 15.35], [-9.43, 3.89, 15.35], [-8.01, 1.89, 16.46], [-5.34, 1.89, 16.61], [-5.35, 5.67, 16.61], [-8.02, 3.78, 16.61], [-8.03, 7.56, 16.61], [-8.02, 5.67, 16.76], [-9.42, 0.11, 17.88], [-6.61, 3.67, 17.88], [-9.28, 3.67, 18.03], [-6.75, 0.11, 18.03], [-5.35, 5.67, 19.14], [-8.02, 5.67, 19.29], [-8.01, 1.89, 19.29], [-5.36, 7.56, 19.29], [-5.35, 3.78, 19.29], [-5.34, 1.89, 19.44], [-6.8, 3.86, 20.51], [-9.22, 7.48, 20.46], [-6.57, 7.49, 20.77], [-9.46, 3.85, 20.76], [-8.01, 1.89, 21.92], [-5.33, 1.88, 21.98], [-5.36, 5.67, 21.99], [-8.0, 3.8, 21.98], [-8.04, 7.54, 21.95], [-8.0, 5.67, 22.06], [-9.53, 0.03, 23.0], [-6.54, 3.73, 23.15], [-9.21, 3.8, 23.55], [-6.81, 0.02, 23.57], [-5.4, 5.67, 24.64], [-8.04, 5.68, 24.75], [-8.08, 1.85, 24.63], [-10.53, 0.03, 24.52], [-5.47, 3.76, 24.61], [-10.64, 1.92, 24.55], [-6.89, 3.63, 25.83], [-9.07, 0.02, 25.55], [-9.5, 4.14, 48.15], [-0.82, 1.32, 48.37], [-9.66, 0.29, 46.52], [-7.89, 2.59, 46.36], [-9.67, 4.27, 44.06], [-0.82, 1.36, 44.14], [-9.77, 0.46, 42.09], [-7.94, 2.64, 42.1], [-9.78, 4.24, 40.02], [-0.82, 1.38, 40.03], [-9.77, 0.46, 37.95], [-7.94, 2.64, 37.96], [-9.78, 4.24, 35.88], [-0.82, 1.38, 35.89], [-9.77, 0.46, 33.81], [-7.94, 2.64, 33.82], [-9.77, 4.23, 31.76], [-0.86, 1.36, 31.78], [-9.78, 0.33, 29.58], [-8.02, 2.71, 29.51], [-9.51, 4.29, 27.78], [-0.94, 1.21, 27.67], [-2.39, 6.66, 48.15], [-4.38, 3.84, 48.37], [-2.55, 2.81, 46.52], [-0.78, 5.11, 46.36], [-2.56, 6.79, 44.06], [-4.39, 3.88, 44.14], [-2.66, 2.98, 42.09], [-0.83, 5.16, 42.1], [-2.67, 6.76, 40.02], [-4.39, 3.9, 40.03], [-2.66, 2.98, 37.95], [-0.83, 5.16, 37.96], [-2.67, 6.76, 35.88], [-4.39, 3.9, 35.89], [-2.66, 2.98, 33.81], [-0.83, 5.16, 33.82], [-2.69, 6.8, 31.72], [-4.34, 3.85, 31.79], [-2.46, 2.81, 29.5], [-0.71, 5.09, 29.58], [-3.01, 6.9, 27.56], [-4.23, 3.9, 27.56], [-5.94, 1.62, 48.15], [-7.95, 6.36, 48.37], [-6.12, 5.33, 46.52], [-4.32, 0.07, 46.36], [-6.1, 1.75, 44.06], [-7.96, 6.4, 44.14], [-6.23, 5.5, 42.09], [-4.38, 0.12, 42.1], [-6.22, 1.72, 40.02], [-7.95, 6.42, 40.03], [-6.23, 5.5, 37.95], [-4.38, 0.12, 37.96], [-6.22, 1.72, 35.88], [-7.95, 6.42, 35.89], [-6.23, 5.5, 33.81], [-4.38, 0.12, 33.82], [-6.11, 1.78, 31.88], [-7.97, 6.41, 31.81], [-6.18, 5.44, 29.81], [-4.5, 0.19, 29.66], [-6.33, 2.33, 27.24], [-7.83, 6.44, 27.94]], "largest_force_eV_per_A": 0.025}, "notes_on_the_results": {"warnings": ["LaAlO₃'s bare levels, and so the dipole, are those of its partly filled plane, and may be far from a real surface's. So may the line-up, where the crystals hardly bond.", "The comparison with measurements had no search of the whole zone, and took every spin–orbit shift from r²SCAN, so it doesn't test how the edges of LaAlO₃ and GeTe are found here."]}, "run_times": ["structure search with the learned potential PET-MAD and D3 (206 atoms): 818 s on 16 vCPUs (AMD EPYC).", "r²SCAN+rVV10 potentials and edges of a bulk crystal in our DFT code, 2 runs (2 to 10 atoms): 9 to 11 s each on 16 vCPUs (AMD EPYC, Intel Xeon).", "HSE06 band edges of a bulk crystal in our DFT code, 2 runs (2 to 10 atoms): 6 to 11 s each on 16 vCPUs (AMD EPYC).", "r²SCAN+rVV10 relaxation of a slab in our DFT code, 7 runs (66 to 206 atoms): 67 to 1,808 s each on 16 vCPUs (AMD EPYC, Intel Xeon).", "r²SCAN+rVV10 single point of a slab in our DFT code, 7 runs (66 to 206 atoms): 39 to 649 s each on 16 vCPUs (AMD EPYC, Intel Xeon).", "HSE06 band edges of LaAlO₃, at listed points and over the zone, in our DFT code (10 atoms): 15 s on 16 vCPUs (AMD EPYC).", "HSE06 band edges of GeTe, at listed points and over the zone, in our DFT code (2 atoms): 11 s on 16 vCPUs (AMD EPYC).", "HSE06 band edges of GeTe over the zone, without and with spin–orbit coupling, each started from r²SCAN, in our DFT code (2 atoms): 110 s on 16 vCPUs (Intel Xeon)."]}